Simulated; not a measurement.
{"series": "Core-level shifts of the host's atoms around a guest on a site of N next to an interstitial Li in wurtzite GaN", "what_changes": "the guest and the charge, and with them at times the shape or the kind of site", "about": "These values are gathered from the members' own records, and the series may have further members that aren't given here. A pair of members is compared in the methods that have both. The methods disagree on it if two put it in opposite orders, each by more than any stated margin, and it's otherwise too close to tell if one is within that margin. Signs are counted likewise. A percentage is null where the mean size is within the margin. Agreement between methods doesn't show that they're right.", "quantities": [{"quantity": "the Ga 2p shift of the defect's own Ga, or else of the one whose bonds it changes most, or if our count of bonds finds none, of the one within 5.5 Å that has the largest initial-state shift, against its own site in the perfect crystal (or, if it's on none, the mean of the sites), in eV", "methods_and_checks": ["Each is a ΔSCF shift in VASP, with a whole core hole, on r²SCAN's structure in a cell of 156 sites, and is positive for a higher binding energy. A small v is a vacancy. This method missed its lab check: r²SCAN's shifts of hosts' atoms were a mean 56% off those measured for the same bonds at surfaces, at interfaces and in films, mostly too large at charged defects and too small at neutral ones, and its shifts of guests were 89% off. That of Si–H in silicon had the wrong sign, and no metal's line was checked."], "members": [{"member": "As_N–Li_i(+1)", "note": "The Ga is on or near a site of its own, 2.3 Å from the nearest part of the defect, and has 3 N at 1.89 to 1.99 Å, 1 As at 2.28 Å and 1 Li at 2.36 Å.", "r²SCAN": 0.5, "HSE06": 0.51, "PBEsol": 0.5}, {"member": "P_N–Li_i(+1)", "note": "The Ga is on or near a site of its own, 2.2 Å from the nearest part of the defect, and has 3 N at 1.88 to 1.99 Å, 1 P at 2.22 Å and 1 Li at 2.34 Å.", "r²SCAN": 0.51, "HSE06": 0.52, "PBEsol": 0.51}], "agreement": {"margin": 0.1, "all methods": {"on_each_member's_sign": {"agree": 2, "disagree": 0}, "on_each_pair's_order": {"agree": 0, "disagree": 0, "too_close_to_tell": 1}}, "HSE06 against r²SCAN": {"on_each_member's_sign": {"agree": 2, "disagree": 0}, "on_each_pair's_order": {"agree": 0, "disagree": 0, "too_close_to_tell": 1}, "mean_difference": 0.01, "mean_absolute_difference_as_percent_of_the_mean_size": 2.0, "mean_absolute_difference_in_changes_between_members_as_percent_of_their_mean_size": null}, "PBEsol against r²SCAN": {"on_each_member's_sign": {"agree": 2, "disagree": 0}, "on_each_pair's_order": {"agree": 0, "disagree": 0, "too_close_to_tell": 1}, "mean_difference": 0.0, "mean_absolute_difference_as_percent_of_the_mean_size": 0.0, "mean_absolute_difference_in_changes_between_members_as_percent_of_their_mean_size": null}}}]}